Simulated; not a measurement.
{"property": "nucleation of a metal on a surface: a small cluster, flat against heaped", "metal": "W", "atoms": 2, "substrate": "Cu(100)", "series": ["W clusters on Cu(100), by the number of atoms", "Clusters of 2 atoms on Cu(100), by the metal", "Clusters of 2 W atoms, by the substrate"], "slab": "The slab was cut from the bulk crystal, and its lowest 32 atoms are held. Its cell has 80 atoms.", "method": "Plane-wave PAW DFT, with a dipole correction, a 3×3 k-mesh and 0.15 eV of Gaussian smearing, from which the energies are extrapolated to none. r²SCAN+rVV10 (cutoff 450 eV) chose the structures. RPBE (420 eV) and PBEsol (420 eV) relaxed those again wherever they give a value, with no wider search. Each of these has its own lattice constant. In the DFT code each final energy had a search for lower electronic states with collinear spins, which doesn't try every magnetic order. There is no spin–orbit, zero-point or thermal term, and no vibrations were calculated. The free atom is in each method's lowest state, which needn't be the real atom's.", "search": "The learned potentials PET-MAD-S v1.6.0 and PET-OMat-S v1.0.0 (with D3) relaxed 200 random, grown and altered starts, and any that split or came within 4.3 Å of its periodic image was dropped. r²SCAN+rVV10 at 450 eV on a 2×2 k-mesh shifted off Γ began to relax 2 of their low structures, and went on with 1, of which 1 had the full settings. A potential also chose some of the relaxations' steps, but every structure here ends on DFT's own forces (at most 0.06 eV/Å, or 0.08 in the other relaxed methods).", "definitions": "A cluster is heaped if an atom sits on top of others, or stands over 1.2 Å above one and clearly further from the slab, so an upright one counts. Any other is called flat, and can be tilted, puckered or even three-dimensional. Either may be a saddle. One under which a bond of the slab has parted counts apart, as reacted. Reactions, alloying and defects weren't searched for. But for their difference, the energies are of the lower of flat and heaped, and a positive binding is a gain.", "known_errors": "This method missed our own marks against measurements. In r²SCAN+rVV10, dimers' binding on metals had a median error of 47% (0.09 eV; always guessing the measured median gives 34%), too strong in 6 of 14, with the right sign in 10 of 11 changes over 0.1 eV. Lone atoms' binding, nearly all on metals, had a median error of 26% (0.53 eV; always guessing the measured median gives 15%), too strong in 21 of 26, with the right sign in 48 of 62 changes over 0.1 eV. Whether the flat cluster of six is the lower gave the observed wetting in 50 of 59 pairs, and wrongly said 'wets' in 9 and 'does not wet' in 0, while guessing that metals alone are wetted gets 50. No nitride, silica or passivated face was among these. A search of twice the effort from another seed, on 25 random pairs of this sort, ended over 0.1 eV lower for 8 of 129 structures and as much higher for 1 (by at most 1.2 eV, or 11% of that one's binding against free atoms). It found 6 forms that the first hadn't, and missed 3. With a denser mesh (and a metal one layer thicker) or a wider sheet, the binding per atom of 12 clusters of four against free atoms moved by at most 0.09 eV (2%). Heaped less flat moved by at most 0.11 eV (10% of its mean size), but for one case whose new search missed the lowest heap, by 2.0 eV.", "energies_eV": {"binding per atom, against lone adatoms": {"r²SCAN+rVV10": 1.51, "RPBE": 1.6, "PBEsol": 1.79}, "binding of the last atom, against a lone adatom": {"r²SCAN+rVV10": 3.03, "RPBE": 3.2, "PBEsol": 3.58}, "energy per atom over the bulk metal": {"r²SCAN+rVV10": 3.31, "RPBE": 3.08, "PBEsol": 3.2}, "binding per atom, against free atoms": {"r²SCAN+rVV10": 5.04, "RPBE": 4.58, "PBEsol": 5.94}}, "agreement_on_the_sign": {"binding per atom, against lone adatoms": "all 3 methods agree"}, "forms_not_found": {"heaped": "The potentials' search gave no heaped structure, so DFT tried none."}, "structures_in_r²SCAN+rVV10": {"surface_cell_ang": [[10.07, 0.0], [0.0, 10.07]], "flat": {"shape": "a line", "raised_atoms": 0, "distances_between_neighbours_ang": [2.17], "each_atom's_nearest_in_the_slab_ang": ["Cu 2.50, Cu 2.50, Cu 2.60, Cu 2.61", "Cu 2.50, Cu 2.50, Cu 2.60, Cu 2.61"], "heights_over_the_clean_slab's_highest_atom_but_H_ang": [1.79, 1.79], "largest_move_of_a_slab_atom_but_H_ang": 0.19, "bader_charge_e": 0.43, "atoms'_Hirshfeld_moments_muB": [0.0, 0.0], "moment_of_the_cell_muB": 0.0, "work_function_eV": 4.09, "binding_within_the_cluster_lifted_off_and_frozen_eV": 3.74, "binding_of_that_frozen_cluster_to_the_slab_eV": 6.34, "distance_to_its_periodic_image_ang": 7.9, "atoms_from_its_middle_ang": ["W 0.00 1.09 0.00", "W 0.00 -1.09 0.00"], "nearest_slab_atoms_ang": ["Cu 1.42 0.00 -1.75", "Cu -1.45 0.00 -1.73", "Cu 1.26 2.54 -1.75", "Cu 1.27 -2.54 -1.75", "Cu -1.30 2.54 -1.74", "Cu -1.30 -2.54 -1.74"]}}, "lone_adatom": {"binding_against_the_free_atom_eV": {"r²SCAN+rVV10": 3.53, "RPBE": 2.97, "PBEsol": 4.15}, "in_r²SCAN+rVV10": {"each_atom's_nearest_in_the_slab_ang": ["Cu 2.50, Cu 2.50, Cu 2.50, Cu 2.50"], "heights_over_the_clean_slab's_highest_atom_but_H_ang": [1.73], "largest_move_of_a_slab_atom_but_H_ang": 0.07, "bader_charge_e": 0.26, "atoms'_Hirshfeld_moments_muB": [3.3], "moment_of_the_cell_muB": 4.0, "work_function_eV": 4.29}}, "free_atom's_unpaired_electrons": {"r²SCAN+rVV10": 6.0, "RPBE": 6.0, "PBEsol": 6.0}, "bulk_metal_cohesive_energy_eV": {"r²SCAN+rVV10": 8.35, "RPBE": 7.65, "PBEsol": 9.14}, "clean_slab_in_r²SCAN+rVV10": {"work_function_eV": 4.6}, "run_times": ["search for a cluster's structures on the learned potential PET-MAD-S v1.6.0, 2 runs (81 to 82 atoms): 168 to 346 s each on 8 vCPUs (AMD EPYC).", "search for a cluster's structures on the learned potential PET-OMat-S v1.0.0, 2 runs (81 to 82 atoms): 93 to 283 s each on 8 vCPUs (AMD EPYC, Intel Xeon).", "r²SCAN+rVV10 points of a first look at a cluster (first steps chosen on PET-MAD-S v1.6.0, corrected to them), in the DFT code, 2 runs (81 to 82 atoms): 273 to 363 s each on 8 vCPUs (AMD EPYC, Intel Xeon).", "r²SCAN+rVV10 points of a first look at a cluster (first steps chosen on PET-OMat-S v1.0.0, corrected to them), in the DFT code, 2 runs (81 to 82 atoms): 204 to 714 s each on 8 vCPUs (AMD EPYC).", "r²SCAN+rVV10 points that relax a cluster, with the search for lower states (first steps chosen on PET-OMat-S v1.0.0, corrected to them), in the DFT code, 2 runs (81 to 82 atoms): 604 to 858 s each on 16 vCPUs (AMD EPYC).", "RPBE points that relax a cluster, with the search for lower states (first steps chosen on PET-OMat-S v1.0.0, corrected to them), in the DFT code, 2 runs (81 to 82 atoms): 532 to 1,157 s each on 16 vCPUs (AMD EPYC, Intel Xeon).", "PBEsol points that relax a cluster, with the search for lower states (first steps chosen on PET-OMat-S v1.0.0, corrected to them), in the DFT code, 2 runs (81 to 82 atoms): 403 to 440 s each on 16 vCPUs (Intel Xeon).", "r²SCAN+rVV10 single points of a cluster lifted off its slab, with the search for lower states, in the DFT code (2 atoms): 65 s on 8 vCPUs (AMD EPYC).", "r²SCAN+rVV10 relaxation of a bulk metal in the DFT code, 2 runs (1 atoms): 8 to 9 s each on 8 vCPUs (AMD EPYC).", "r²SCAN+rVV10 relaxation of a clean slab (80 atoms): 418 s on 16 vCPUs (AMD EPYC).", "test of whether clusters break a slab's bonds, on the learned potential PET-MAD-S v1.6.0 (84 atoms): 226 s on 4 vCPUs (AMD EPYC).", "test of whether clusters break a slab's bonds, on the learned potential PET-OMat-S v1.0.0 (84 atoms): 92 s on 4 vCPUs (AMD EPYC).", "r²SCAN+rVV10 points that relax a cluster (first steps chosen on PET-OMat-S v1.0.0, corrected to them), in the DFT code (81 atoms): 727 s on 8 vCPUs (AMD EPYC).", "RPBE relaxation of a bulk metal in the DFT code, 2 runs (1 atoms): 6 to 7 s each on 8 vCPUs (AMD EPYC).", "RPBE relaxation of a clean slab, 2 runs (80 atoms): 22 to 231 s each on 16 vCPUs (AMD EPYC).", "PBEsol relaxation of a bulk metal in the DFT code, 2 runs (1 atoms): 7 to 8 s each on 8 vCPUs (AMD EPYC).", "PBEsol relaxation of a clean slab, 2 runs (80 atoms): 21 to 212 s each on 16 vCPUs (AMD EPYC).", "r²SCAN+rVV10 single point of a clean slab, with the search for lower states, in the DFT code (80 atoms): 384 s on 16 vCPUs (AMD EPYC).", "r²SCAN+rVV10 states of a free atom in the DFT code (1 atoms): 31 s on 8 vCPUs (AMD EPYC).", "RPBE single point of a clean slab, with the search for lower states, in the DFT code (80 atoms): 235 s on 16 vCPUs (AMD EPYC).", "RPBE states of a free atom in the DFT code (1 atoms): 13 s on 8 vCPUs (AMD EPYC).", "PBEsol single point of a clean slab, with the search for lower states, in the DFT code (80 atoms): 212 s on 16 vCPUs (AMD EPYC).", "PBEsol states of a free atom in the DFT code (1 atoms): 13 s on 8 vCPUs (AMD EPYC)."]}